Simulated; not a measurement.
{"formula": "SrLa2Si2", "space_group": "P4/mbm", "property": "Bader charges", "method": {"name": "r²SCAN, with Bader's analysis of the density", "program": "our DFT code", "known_error": "In our tests on over 100 crystals, our DFT code's and VASP's mean charges of an element differed by 0.01 e in the median, and by about 0.3 e at most, in perchlorates, where our DFT code's match a calculation with all the electrons."}, "notes": ["A Bader charge is not an oxidation state: in a salt it's usually smaller, and in an alloy it also counts how the atoms share the space.", "Our own script averages the atoms' charges, and gives any maximum of the density on a bond between two like atoms of a non-metal or metalloid to those atoms.", "Electrons between the atoms, as in an electride, count as an atom's unless the density has a maximum there."], "structure": {"cell": {"a": 8, "c": 4.555}, "sites": [["Sr", "2a", 0, 0, 0], ["La", "4h", 0.176, 0.676, 0.5], ["Si", "4g", 0.3934, 0.8934, 0]], "relaxed_in": "r²SCAN", "starting_structure": "a guess, made by putting other elements into another crystal's structure, and relaxing or resizing it with learned potentials"}, "values": {"mean_charges_e": {"Sr": 1.15, "La": 1.15, "Si": -1.6}, "mean_basin_volumes_Å3": {"Sr": 21.2, "La": 28.3, "Si": 32.5}, "electrons_outside_the_atoms_per_formula_unit": 0.24}, "ground_state": {"method": "r²SCAN", "program": "our DFT code", "energy_above_hull_meV_per_atom": 18, "magnetic_order": "none"}, "notes_on_the_results": {"notes": ["The density has maxima away from the nuclei, whose 0.24 electrons per formula unit belong to no atom.", "The basins leave out 2% of the cell, where the density is under 0.001 electrons per bohr³ or belongs to no atom."]}, "run_times": {"this_property": ["Our DFT code, r²SCAN single point with Bader charges (10 atoms, 300 k-points): 24 s on 4 vCPUs (AMD EPYC)."]}}